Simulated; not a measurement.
{"series": "added X (2.9 per nm², or 1/4 for each (1×1) cell of the unreconstructed face), on a monolayer of MoS₂", "what_changes": "the halogen X", "about": "These values are gathered from the members' own records, and the series may have further members that aren't given here. A pair of members is compared in the methods that have both. The methods disagree on it if two put it in opposite orders, each by more than any stated margin, and it's otherwise too close to tell if one is within that margin. Signs are counted likewise. A percentage is null where the mean size is within the margin. Agreement between methods doesn't show that they're right.", "quantities": [{"quantity": "the mean energy of 1/2 X₂(g) → X(surface), in eV", "methods_and_checks": ["r²SCAN+rVV10, on the lowest structures that a search on learned potentials and DFT's relaxations found. A mean or a change counts from the starting surface. RPBE, rev-vdW-DF2 and HSE06 are single points on the r²SCAN+rVV10 structures and lattice, and of those only rev-vdW-DF2 has dispersion. The cell keeps the untreated lattice, so a modified layer can be strained. Energies have no zero-point, thermal or spin–orbit terms, and none is a barrier. These values haven't been checked against measurements."], "members": [{"member": "F", "note": "Back bonds broken in the cell: 6. Added atoms that lie beneath a neighbour: 0. Atoms other than H, N, O, S and halogens that lie over 1.2 Å from the starting places that they best match: 1 Mo (up to 4.3 Å; 1 lifted by over 1.5 Å, and at most 3.9). Its own record lists a doubt.", "r²SCAN+rVV10": -1.36, "RPBE": -1.17, "rev-vdW-DF2": -1.27, "HSE06": -0.97}, {"member": "Cl", "note": "Back bonds broken in the cell: 6. Added atoms that lie beneath a neighbour: 0. Atoms other than H, N, O, S and halogens that lie over 1.2 Å from the starting places that they best match: 1 Mo (up to 4.2 Å; 1 lifted by over 1.5 Å, and at most 4.0). New bonds among the surface's own atoms: 1 S–S.", "r²SCAN+rVV10": 0.44, "RPBE": 0.76, "rev-vdW-DF2": 0.53, "HSE06": 0.8}], "agreement": {"margin": 0.03, "all methods": {"on_each_member's_sign": {"agree": 2, "disagree": 0}, "on_each_pair's_order": {"agree": 1, "disagree": 0}}, "RPBE against r²SCAN+rVV10": {"on_each_member's_sign": {"agree": 2, "disagree": 0}, "on_each_pair's_order": {"agree": 1, "disagree": 0}, "mean_difference": 0.255, "mean_absolute_difference_as_percent_of_the_mean_size": 28.3, "mean_absolute_difference_in_changes_between_members_as_percent_of_their_mean_size": 7.2}, "rev-vdW-DF2 against r²SCAN+rVV10": {"on_each_member's_sign": {"agree": 2, "disagree": 0}, "on_each_pair's_order": {"agree": 1, "disagree": 0}, "mean_difference": 0.09, "mean_absolute_difference_as_percent_of_the_mean_size": 10.0, "mean_absolute_difference_in_changes_between_members_as_percent_of_their_mean_size": 0.0}, "HSE06 against r²SCAN+rVV10": {"on_each_member's_sign": {"agree": 2, "disagree": 0}, "on_each_pair's_order": {"agree": 1, "disagree": 0}, "mean_difference": 0.375, "mean_absolute_difference_as_percent_of_the_mean_size": 41.7, "mean_absolute_difference_in_changes_between_members_as_percent_of_their_mean_size": 1.7}}}, {"quantity": "the rise of the vacuum level over the slab's inside, in eV", "methods_and_checks": ["r²SCAN+rVV10, on the lowest structures that a search on learned potentials and DFT's relaxations found. A mean or a change counts from the starting surface. RPBE, rev-vdW-DF2 and HSE06 are single points on the r²SCAN+rVV10 structures and lattice, and of those only rev-vdW-DF2 has dispersion. The cell keeps the untreated lattice, so a modified layer can be strained. Energies have no zero-point, thermal or spin–orbit terms, and none is a barrier. These values haven't been checked against measurements. A rebuilt layer's shift of levels depends on the structure that its search ended in, which all the methods share. In 76 such layers a second search moved it by a mean 22% (0.24 eV) in r²SCAN+rVV10, and by up to 2 eV, with a change of sign. It moved 78 plain overlayers' shifts by a mean 4%, and seven of those by 0.05 to 0.5 eV."], "members": [{"member": "F", "note": "Its own record lists a doubt.", "r²SCAN+rVV10": 0.17, "RPBE": 0.2, "rev-vdW-DF2": 0.19, "HSE06": 0.14}, {"member": "Cl", "r²SCAN+rVV10": 0.42, "RPBE": 0.38, "rev-vdW-DF2": 0.31, "HSE06": 0.6}], "agreement": {"margin": 0.03, "all methods": {"on_each_member's_sign": {"agree": 2, "disagree": 0}, "on_each_pair's_order": {"agree": 1, "disagree": 0}}, "RPBE against r²SCAN+rVV10": {"on_each_member's_sign": {"agree": 2, "disagree": 0}, "on_each_pair's_order": {"agree": 1, "disagree": 0}, "mean_difference": -0.005, "mean_absolute_difference_as_percent_of_the_mean_size": 11.9, "mean_absolute_difference_in_changes_between_members_as_percent_of_their_mean_size": 28.0}, "rev-vdW-DF2 against r²SCAN+rVV10": {"on_each_member's_sign": {"agree": 2, "disagree": 0}, "on_each_pair's_order": {"agree": 1, "disagree": 0}, "mean_difference": -0.045, "mean_absolute_difference_as_percent_of_the_mean_size": 22.0, "mean_absolute_difference_in_changes_between_members_as_percent_of_their_mean_size": 52.0}, "HSE06 against r²SCAN+rVV10": {"on_each_member's_sign": {"agree": 2, "disagree": 0}, "on_each_pair's_order": {"agree": 1, "disagree": 0}, "mean_difference": 0.075, "mean_absolute_difference_as_percent_of_the_mean_size": 35.6, "mean_absolute_difference_in_changes_between_members_as_percent_of_their_mean_size": 84.0}}}]}